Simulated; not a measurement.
{"material": "I4₁md TaP(103) on P2₁/c La₂SiO₅(10-1)", "family": "metals on semiconductors and insulators", "design": {"substrate": "La2SiO5", "film": "TaP", "fit": 1}, "method": "One abrupt interface between two stoichiometric slabs in vacuum, at 0 K, with the film strained to the substrate. Indices are on the axes of each space group's standard setting. Each crystal was relaxed beforehand in r²SCAN+rVV10 in VASP. The learned potential PET-MAD ranked its faces and endings, and with D3 chose the arrangement, and but for magnetic metals and some other magnets set the film's thinning and inner displacements and each slab's far face, which DFT holds as they are. r²SCAN+rVV10 in our DFT code (PAW, 480 eV, dipole correction) relaxed up to 6 Å on each side of the interface, and the same atoms of each slab alone, for up to three pairs of endings. The values are those of the pair with the highest work of separation less the cost of its two cuts, which is the potential's less what the bare slabs gain in DFT. Band edges are those of the unstrained bulk crystals in HSE06, plus any spin–orbit shift from r²SCAN in VASP, lined up by the atoms' potentials in each slab's middle, and followed to the interface along any field there.", "check_against_measurements": {"summary": "The barriers were compared with published measurements on 249 pairs, whatever face was measured and with a pair's two barriers related by its measured gap, and were 0.45 eV off for electrons and 0.53 for holes (root mean square), with the largest misses on wide gaps. Their differences between two substrates under one metal beat predicting none, though for electrons only narrowly without the gaps of over 5 eV, but those between two metals on one substrate didn't: they were 0.44 eV off against 0.38, though 70% of those measured at 0.2 eV or more had the right sign. The works were compared with those of 62 pairs, mostly from liquid drops on ceramics or glass and then raised by 28% (the median by which the solid metals' calculated surface energies exceed their liquids' measured surface tensions), and were 0.76 J/m² too high on average, most of all on nitrides, SiC and diamond, and their differences were worse than predicting none (1.04 against 0.54 J/m²). The dipole is unchecked. Where two metals' barriers were calculated to differ by 0.65 eV or more, the measured difference was typically a third of that, so a ranking of metals is the calculation's, and may not hold in real contacts. The 25 electron barriers that were calculated at 0.6 eV or less, with 1.5 eV or more for holes, were 0.5 eV too low on average. About a fifth of the library was added after this comparison: most of its magnets, ordered alloys and semimetals, every crystal of over 24 atoms, and those with Pr, Nd or a noble gas. Eleven electron barriers with those metals, seven of them Cr's, were then 0.77 eV off, or 0.43 without Cr on BN, which was 2.2 eV too low. Three more were stopped unfinished.", "properties": {"electron barrier": {"bar": "missed, with an error in a change of substrate of 0.63 eV, against a bar of 0.40 and 1.31 for predicting no change", "least_change_taken_as_resolved": "0.65 eV"}, "hole barrier": {"bar": "missed, with an error in a change of substrate of 0.80 eV, against a bar of 0.40 and 1.71 for predicting no change", "least_change_taken_as_resolved": "0.8 eV"}}, "failed": {"a barrier's change between two metals on one substrate": "an error of 0.44 eV, against a bar of 0.40 and 0.38 for predicting no change", "work of separation": "an error in a change of 1.04 J/m², against a bar of 0.45 and 0.54 for predicting no change"}}, "known_limit": "Against measurements of liquid metals on crystals with a gap, this method's works of separation did worse than predicting no change. They are those of ideal, clean faces, and can be many times the measured ones, above all on diamond, SiC and nitrides.", "warnings": ["Only those faces of La₂SiO₅ that have small cells were tried, so it may have one of lower energy.", "Nothing tests how far the two crystals would react in time, or whether this interface could be grown. Other faces, endings or oxygen contents can give very different values."], "caution": "Some of these results are doubtful; see the notes after them.", "substrate": {"formula": "La2SiO5", "space_group": "P2_1/c", "lattice_lengths_A": [9.279, 7.502, 7.012], "face": "(10-1)", "cells_in_the_ending": 1, "outer_planes_before_relaxing": "O₂, O₃ at 0.4 Å, La₂Si at 1.0 Å, La₂Si at 1.3 Å", "on_the_relaxed_bare_face": "each element's outermost atom lies at a depth of 0.0 Å for O, 0.9 Å for La and 1.0 Å for Si", "hse06_gap_eV": 6.24, "r2scan_rvv10_gap_without_spin_orbit_coupling_eV": 5.07, "spin_orbit_coupling_included": true, "bare_ionisation_energy_eV": 6.96, "bare_electron_affinity_eV": 0.72}, "film": {"formula": "TaP", "space_group": "I4_1md", "lattice_lengths_A": [3.318, 3.318, 11.35], "face": "(103)", "cells_in_the_ending": 1, "outer_planes_before_relaxing": "P, TaP at 0.6 Å, Ta at 1.2 Å, P at 2.5 Å", "on_the_relaxed_bare_face": "each element's outermost atom lies at a depth of 0.0 Å for P and 0.8 Å for Ta", "note": "The lattice lengths are the unstrained crystal's, and the bare levels the strained film's.", "bare_work_function_eV": 4.94}, "fit": "6 cells of TaP(103) on 2 of La₂SiO₅(10-1), with [010] along [101], in 145.3 Å² and 312 atoms; the film is strained by −0.6% and −2.7% in the plane and +1.5% along its normal", "values": {"electron_barrier_eV": 2.46, "hole_barrier_eV": 3.78, "work_of_separation_J_per_m2": 0.93, "shortest_distance_across_A": 1.96, "interface_dipole_eV": 1.76}, "standard_errors": {}, "definitions": {"electron_barrier_eV": "The substrate's conduction edge less the Fermi level.", "hole_barrier_eV": "The Fermi level less the substrate's valence edge.", "work_of_separation_J_per_m2": "The energy to part the interface into two relaxed slabs, with the film still strained.", "shortest_distance_across_A": "The shortest distance between an atom of the substrate and one of the film.", "interface_dipole_eV": "How far joining raises the film's levels against the substrate's, from where a common vacuum level puts them."}, "search": ["the learned potential PET-MAD, with D3's dispersion, relaxed 32 placings, and has a work of separation of 1.03 J/m² for this one", "La₂SiO₅ ends, before relaxing and in one cell of its face, in O₂, O₃ at 0.4 Å, La₂Si at 1.0 Å, La₂Si at 1.3 Å", "TaP ends, before relaxing and in one cell of its face, in P, TaP at 0.6 Å, Ta at 1.2 Å, P at 2.5 Å"], "other_endings": [], "bonding": "shortest distance across 1.96 Å (Ta–O, the film's atom first); contacts within 1.17 times their covalent radii and 0.7 Å of both atoms' shortest: Ta–O 3.4 per nm² at 1.96–2.17 Å, P–La 8.3 per nm² at 3.00–3.66 Å, Ta–La 2.1 per nm² at 3.65–3.85 Å", "structure": {"cell_A": [[0.0, 9.682, 0.0], [-15.003, 0.0, 0.0], [0.0, 0.0, 44.8]], "symbols": "O O O O O La La Si Si La La O O O O O O O O O O La La Si Si La La O O O O O O O O O O La La Si Si La La O O O O O O O O O O La La Si Si La La O O O O O O O O O O La La Si Si La La O O O O O O O O O O La La Si Si La La O O O O O O O O O O La La Si Si La La O O O O O O O O O O La La Si Si La La O O O O O O O O O O La La Si Si La La O O O O O O O O O O La La Si Si La La O O O O O O O O O O La La Si Si La La O O O O O O O O O O La La Si Si La La O O O O O Ta Ta P P Ta Ta P P Ta Ta P P Ta Ta P P Ta Ta P P Ta Ta P P Ta Ta P P Ta Ta P P Ta Ta P P Ta Ta P P Ta Ta P P Ta Ta P P Ta Ta P P Ta Ta P P Ta Ta P P Ta Ta P P Ta Ta P P Ta Ta P P Ta Ta P P Ta Ta P P Ta Ta P P Ta Ta P P Ta Ta P P Ta Ta P P Ta Ta P P Ta Ta P P Ta Ta P P Ta Ta P P Ta Ta P P Ta Ta P P", "substrate_atoms": 192, "positions_from_the_learned_potential_A": [[-6.87, 5.78, 7.01], [-3.57, 2.33, 7.28], [-4.74, 9.48, 7.43], [-1.84, 4.46, 7.56], [-0.92, 9.47, 7.66], [-4.8, 4.43, 7.85], [-6.59, 8.07, 7.93], [-0.51, 5.23, 8.05], [-4.39, 1.22, 8.14], [-2.77, 8.19, 8.34], [-1.31, 2.09, 8.32], [-4.62, 6.65, 8.63], [-5.67, 2.0, 8.74], [-0.93, 6.59, 8.9], [-7.15, 4.16, 8.95], [-3.24, 0.77, 9.26], [-4.28, 4.27, 10.13], [-0.32, 0.87, 10.43], [-6.51, 8.15, 10.43], [-1.89, 2.99, 10.59], [-2.8, 7.98, 10.68], [-6.4, 2.95, 10.94], [-4.69, 6.58, 11.07], [-3.17, 3.73, 11.22], [-6.94, 9.49, 11.29], [-0.93, 6.62, 11.43], [-2.6, 0.58, 11.56], [-6.53, 5.25, 11.84], [-5.66, 0.55, 11.92], [-2.76, 5.08, 12.05], [-4.03, 2.67, 12.12], [-0.53, 8.92, 12.38], [-6.97, 2.81, 13.32], [-3.47, 9.06, 13.58], [-4.74, 6.65, 13.65], [-1.86, 1.49, 13.78], [-0.95, 6.49, 13.86], [-4.91, 1.5, 14.15], [-6.57, 5.1, 14.27], [-0.58, 2.26, 14.4], [-4.34, 8.0, 14.49], [-2.82, 5.16, 14.62], [-1.15, 8.77, 14.73], [-4.7, 3.77, 15.02], [-5.61, 8.77, 15.1], [-0.99, 3.61, 15.24], [-7.22, 1.21, 15.31], [-3.22, 7.45, 15.57], [-4.28, 1.35, 16.5], [-0.28, 7.59, 16.76], [-6.51, 5.19, 16.83], [-1.89, 0.03, 16.97], [-2.8, 5.03, 17.05], [-6.35, 0.03, 17.34], [-4.69, 3.64, 17.45], [-3.17, 0.79, 17.58], [-6.92, 6.54, 17.67], [-0.94, 3.7, 17.8], [-2.6, 7.3, 17.92], [-6.55, 2.31, 18.2], [-5.65, 7.31, 18.29], [-2.76, 2.14, 18.42], [-4.03, 9.42, 18.49], [-0.53, 5.98, 18.75], [-6.97, 9.56, 19.69], [-3.52, 6.16, 20.0], [-4.69, 3.74, 20.02], [-1.72, 8.14, 20.19], [-0.93, 3.56, 20.24], [-4.94, 8.27, 20.51], [-6.53, 2.24, 20.66], [-0.53, 9.0, 20.84], [-4.35, 5.07, 20.91], [-2.8, 2.29, 20.99], [-1.11, 5.84, 21.1], [-4.69, 0.9, 21.41], [-5.69, 5.75, 21.5], [-1.07, 0.65, 21.6], [-7.17, 7.97, 21.69], [-3.19, 4.55, 21.96], [-4.51, 8.16, 22.81], [-0.27, 4.59, 23.2], [-5.78, 3.05, 23.01], [-1.93, 6.84, 23.13], [-2.78, 2.25, 23.55], [-6.37, 6.77, 23.76], [-4.69, 0.93, 23.81], [-3.24, 7.59, 23.69], [-6.9, 3.33, 24.14], [-1.08, 0.78, 24.2], [-2.53, 4.52, 24.34], [-7.0, 8.58, 25.06], [-6.86, 4.72, 25.01], [-2.82, 8.98, 24.4], [-4.02, 6.33, 24.41], [-14.91, 3.08, 25.27], [-14.37, 5.78, 7.01], [-11.07, 2.33, 7.28], [-12.24, 9.48, 7.43], [-9.34, 4.46, 7.56], [-8.43, 9.47, 7.66], [-12.3, 4.43, 7.85], [-14.09, 8.07, 7.93], [-8.02, 5.23, 8.05], [-11.9, 1.22, 8.14], [-10.27, 8.19, 8.34], [-8.81, 2.09, 8.32], [-12.12, 6.65, 8.63], [-13.17, 2.0, 8.74], [-8.43, 6.59, 8.9], [-14.65, 4.16, 8.95], [-10.74, 0.77, 9.26], [-11.78, 4.27, 10.13], [-7.82, 0.87, 10.43], [-14.01, 8.15, 10.43], [-9.39, 2.99, 10.59], [-10.3, 7.98, 10.68], [-13.9, 2.95, 10.94], [-12.2, 6.58, 11.07], [-10.67, 3.73, 11.22], [-14.44, 9.49, 11.29], [-8.43, 6.62, 11.43], [-10.1, 0.58, 11.56], [-14.04, 5.25, 11.84], [-13.16, 0.55, 11.92], [-10.26, 5.08, 12.05], [-11.53, 2.67, 12.12], [-8.03, 8.92, 12.38], [-14.47, 2.81, 13.32], [-10.97, 9.06, 13.58], [-12.25, 6.65, 13.65], [-9.36, 1.49, 13.78], [-8.45, 6.49, 13.86], [-12.41, 1.5, 14.15], [-14.07, 5.1, 14.27], [-8.09, 2.26, 14.4], [-11.84, 8.0, 14.49], [-10.32, 5.16, 14.62], [-8.66, 8.77, 14.73], [-12.2, 3.77, 15.02], [-13.11, 8.77, 15.1], [-8.5, 3.61, 15.24], [-14.72, 1.21, 15.31], [-10.72, 7.45, 15.57], [-11.78, 1.35, 16.5], [-7.78, 7.59, 16.76], [-14.01, 5.19, 16.83], [-9.4, 0.03, 16.97], [-10.3, 5.03, 17.05], [-13.85, 0.03, 17.34], [-12.19, 3.64, 17.45], [-10.67, 0.79, 17.58], [-14.42, 6.54, 17.67], [-8.44, 3.7, 17.8], [-10.1, 7.3, 17.92], [-14.05, 2.31, 18.2], [-13.15, 7.31, 18.29], [-10.26, 2.14, 18.42], [-11.53, 9.42, 18.49], [-8.03, 5.98, 18.75], [-14.47, 9.56, 19.69], [-10.94, 6.06, 19.93], [-12.17, 3.64, 20.03], [-9.33, 8.26, 20.2], [-8.45, 3.57, 20.24], [-12.39, 8.23, 20.45], [-14.04, 2.13, 20.59], [-8.05, 9.02, 20.81], [-11.8, 5.0, 20.85], [-10.28, 2.18, 21.1], [-8.64, 5.79, 21.05], [-12.18, 0.76, 21.37], [-13.14, 5.74, 21.37], [-8.41, 0.67, 21.71], [-14.58, 8.07, 21.82], [-10.69, 4.5, 21.95], [-11.65, 7.8, 22.65], [-8.36, 3.22, 23.45], [-14.19, 2.05, 23.05], [-9.05, 6.64, 23.24], [-10.6, 1.83, 23.54], [-13.48, 6.45, 23.66], [-12.3, 0.4, 23.79], [-10.43, 7.35, 23.69], [-14.25, 3.46, 23.83], [-8.62, 0.64, 24.33], [-10.47, 4.03, 24.43], [-14.27, 9.61, 25.21], [-12.82, 4.16, 23.82], [-10.21, 8.78, 24.39], [-11.26, 6.22, 24.49], [-6.76, 1.97, 25.1], [-12.13, 1.77, 37.59], [-0.45, 1.77, 37.18], [-10.28, 3.39, 37.79], [-13.71, 3.38, 36.72], [-10.1, 1.77, 35.63], [-13.26, 1.77, 34.81], [-0.8, 1.77, 34.81], [-11.43, 3.39, 34.2], [-0.36, 3.39, 32.95], [-11.07, 1.77, 32.3], [-13.57, 1.77, 32.32], [-1.77, 1.77, 31.68], [-13.18, 3.36, 30.45], [-1.39, 3.37, 29.79], [-11.38, 1.75, 29.79], [-14.57, 1.75, 29.12], [-11.01, 3.39, 27.96], [-14.28, 3.34, 27.24], [-1.78, 3.41, 27.32], [-12.36, 1.82, 26.56], [-4.63, 3.39, 37.59], [-7.96, 3.38, 37.18], [-2.78, 5.0, 37.79], [-6.21, 5.0, 36.72], [-2.6, 3.38, 35.63], [-5.76, 3.38, 34.81], [-8.3, 3.39, 34.81], [-3.92, 5.0, 34.2], [-7.86, 5.0, 32.95], [-3.56, 3.39, 32.3], [-6.07, 3.38, 32.32], [-9.26, 3.38, 31.64], [-5.7, 5.01, 30.42], [-8.87, 5.0, 29.73], [-3.9, 3.4, 29.83], [-7.05, 3.4, 29.09], [-3.51, 5.05, 27.99], [-6.67, 4.95, 27.16], [-9.21, 5.0, 27.22], [-4.74, 3.41, 26.58], [-12.13, 8.23, 37.59], [-0.45, 8.22, 37.18], [-10.28, 0.16, 37.79], [-13.71, 0.16, 36.72], [-10.1, 8.22, 35.63], [-13.26, 8.22, 34.81], [-0.8, 8.23, 34.81], [-11.43, 0.16, 34.2], [-0.36, 0.16, 32.95], [-11.07, 8.23, 32.3], [-13.57, 8.22, 32.32], [-1.76, 8.22, 31.67], [-13.17, 0.16, 30.44], [-1.38, 0.16, 29.78], [-11.39, 8.23, 29.8], [-14.59, 8.25, 29.18], [-11.02, 0.15, 27.89], [-14.16, 0.09, 27.16], [-1.7, 0.15, 27.28], [-12.4, 8.09, 26.57], [-4.63, 0.16, 37.59], [-7.96, 0.16, 37.18], [-2.78, 1.77, 37.79], [-6.21, 1.77, 36.72], [-2.6, 0.16, 35.63], [-5.76, 0.16, 34.81], [-8.3, 0.16, 34.81], [-3.92, 1.77, 34.2], [-7.86, 1.77, 32.95], [-3.56, 0.16, 32.3], [-6.07, 0.15, 32.32], [-9.26, 0.17, 31.64], [-5.69, 1.77, 30.42], [-8.87, 1.78, 29.71], [-3.9, 0.15, 29.83], [-7.08, 0.16, 29.07], [-3.49, 1.77, 27.99], [-6.64, 1.83, 27.23], [-9.22, 1.79, 27.17], [-4.84, 0.18, 26.7], [-12.13, 5.0, 37.59], [-0.45, 5.0, 37.18], [-10.28, 6.61, 37.79], [-13.71, 6.61, 36.72], [-10.1, 5.0, 35.63], [-13.26, 5.0, 34.81], [-0.8, 5.0, 34.81], [-11.43, 6.61, 34.2], [-0.36, 6.61, 32.95], [-11.07, 5.0, 32.3], [-13.57, 4.99, 32.32], [-1.77, 5.0, 31.66], [-13.18, 6.61, 30.44], [-1.39, 6.61, 29.76], [-11.39, 4.98, 29.83], [-14.6, 4.95, 29.18], [-11.0, 6.59, 27.97], [-14.17, 6.6, 27.45], [-1.66, 6.62, 27.18], [-12.53, 4.97, 26.75], [-4.63, 6.61, 37.59], [-7.96, 6.61, 37.18], [-2.78, 8.23, 37.79], [-6.21, 8.22, 36.72], [-2.6, 6.61, 35.63], [-5.76, 6.61, 34.81], [-8.3, 6.61, 34.81], [-3.92, 8.23, 34.2], [-7.86, 8.23, 32.95], [-3.56, 6.61, 32.3], [-6.07, 6.61, 32.32], [-9.26, 6.61, 31.65], [-5.71, 8.23, 30.43], [-8.88, 8.23, 29.74], [-3.9, 6.63, 29.83], [-7.08, 6.62, 29.03], [-3.49, 8.21, 27.96], [-6.74, 8.3, 27.04], [-9.26, 8.21, 27.25], [-4.96, 6.65, 26.74]], "relaxed_positions_A": [[-6.87, 5.78, 7.01], [-3.57, 2.33, 7.28], [-4.74, 9.48, 7.43], [-1.84, 4.46, 7.56], [-0.92, 9.47, 7.66], [-4.8, 4.43, 7.85], [-6.59, 8.07, 7.93], [-0.51, 5.23, 8.05], [-4.39, 1.22, 8.14], [-2.77, 8.19, 8.34], [-1.31, 2.09, 8.32], [-4.62, 6.65, 8.63], [-5.67, 2.0, 8.74], [-0.93, 6.59, 8.9], [-7.15, 4.16, 8.95], [-3.24, 0.77, 9.26], [-4.28, 4.27, 10.13], [-0.32, 0.87, 10.43], [-6.51, 8.15, 10.43], [-1.89, 2.99, 10.59], [-2.8, 7.98, 10.68], [-6.4, 2.95, 10.94], [-4.69, 6.58, 11.07], [-3.17, 3.73, 11.22], [-6.94, 9.49, 11.29], [-0.93, 6.62, 11.43], [-2.6, 0.58, 11.56], [-6.53, 5.25, 11.84], [-5.66, 0.55, 11.92], [-2.76, 5.08, 12.05], [-4.03, 2.67, 12.12], [-0.53, 8.92, 12.38], [-6.97, 2.81, 13.32], [-3.47, 9.06, 13.58], [-4.74, 6.65, 13.65], [-1.86, 1.49, 13.78], [-0.95, 6.49, 13.86], [-4.91, 1.5, 14.15], [-6.57, 5.1, 14.27], [-0.58, 2.26, 14.4], [-4.34, 8.0, 14.49], [-2.82, 5.16, 14.62], [-1.15, 8.77, 14.73], [-4.7, 3.77, 15.02], [-5.61, 8.77, 15.1], [-0.99, 3.61, 15.24], [-7.22, 1.21, 15.31], [-3.22, 7.45, 15.57], [-4.28, 1.35, 16.5], [-0.28, 7.59, 16.76], [-6.51, 5.19, 16.83], [-1.89, 0.03, 16.97], [-2.8, 5.03, 17.05], [-6.35, 0.03, 17.34], [-4.69, 3.64, 17.45], [-3.17, 0.79, 17.58], [-6.92, 6.54, 17.67], [-0.94, 3.7, 17.8], [-2.6, 7.3, 17.92], [-6.55, 2.31, 18.2], [-5.65, 7.31, 18.29], [-2.76, 2.14, 18.42], [-4.03, 9.42, 18.49], [-0.53, 5.98, 18.75], [-6.97, 9.56, 19.69], [-3.54, 6.17, 20.02], [-4.7, 3.74, 20.01], [-1.72, 8.12, 20.18], [-0.94, 3.55, 20.23], [-4.95, 8.26, 20.51], [-6.54, 2.24, 20.67], [-0.53, 8.99, 20.82], [-4.36, 5.07, 20.92], [-2.82, 2.29, 21.0], [-1.12, 5.83, 21.12], [-4.7, 0.87, 21.42], [-5.71, 5.73, 21.52], [-1.1, 0.65, 21.57], [-7.17, 7.97, 21.69], [-3.2, 4.54, 21.96], [-4.48, 8.13, 22.82], [-0.27, 4.55, 23.22], [-5.76, 3.03, 22.99], [-1.89, 6.86, 23.15], [-2.79, 2.18, 23.55], [-6.35, 6.76, 23.74], [-4.71, 0.88, 23.84], [-3.23, 7.54, 23.74], [-6.88, 3.34, 24.12], [-1.08, 0.67, 24.11], [-2.52, 4.45, 24.36], [-6.99, 8.62, 25.03], [-6.81, 4.71, 25.0], [-2.87, 8.93, 24.51], [-4.0, 6.27, 24.42], [-14.92, 3.02, 25.27], [-14.37, 5.78, 7.01], [-11.07, 2.33, 7.28], [-12.24, 9.48, 7.43], [-9.34, 4.46, 7.56], [-8.43, 9.47, 7.66], [-12.3, 4.43, 7.85], [-14.09, 8.07, 7.93], [-8.02, 5.23, 8.05], [-11.9, 1.22, 8.14], [-10.27, 8.19, 8.34], [-8.81, 2.09, 8.32], [-12.12, 6.65, 8.63], [-13.17, 2.0, 8.74], [-8.43, 6.59, 8.9], [-14.65, 4.16, 8.95], [-10.74, 0.77, 9.26], [-11.78, 4.27, 10.13], [-7.82, 0.87, 10.43], [-14.01, 8.15, 10.43], [-9.39, 2.99, 10.59], [-10.3, 7.98, 10.68], [-13.9, 2.95, 10.94], [-12.2, 6.58, 11.07], [-10.67, 3.73, 11.22], [-14.44, 9.49, 11.29], [-8.43, 6.62, 11.43], [-10.1, 0.58, 11.56], [-14.04, 5.25, 11.84], [-13.16, 0.55, 11.92], [-10.26, 5.08, 12.05], [-11.53, 2.67, 12.12], [-8.03, 8.92, 12.38], [-14.47, 2.81, 13.32], [-10.97, 9.06, 13.58], [-12.25, 6.65, 13.65], [-9.36, 1.49, 13.78], [-8.45, 6.49, 13.86], [-12.41, 1.5, 14.15], [-14.07, 5.1, 14.27], [-8.09, 2.26, 14.4], [-11.84, 8.0, 14.49], [-10.32, 5.16, 14.62], [-8.66, 8.77, 14.73], [-12.2, 3.77, 15.02], [-13.11, 8.77, 15.1], [-8.5, 3.61, 15.24], [-14.72, 1.21, 15.31], [-10.72, 7.45, 15.57], [-11.78, 1.35, 16.5], [-7.78, 7.59, 16.76], [-14.01, 5.19, 16.83], [-9.4, 0.03, 16.97], [-10.3, 5.03, 17.05], [-13.85, 0.03, 17.34], [-12.19, 3.64, 17.45], [-10.67, 0.79, 17.58], [-14.42, 6.54, 17.67], [-8.44, 3.7, 17.8], [-10.1, 7.3, 17.92], [-14.05, 2.31, 18.2], [-13.15, 7.31, 18.29], [-10.26, 2.14, 18.42], [-11.53, 9.42, 18.49], [-8.03, 5.98, 18.75], [-14.47, 9.56, 19.69], [-10.96, 6.07, 19.93], [-12.19, 3.64, 20.02], [-9.34, 8.26, 20.21], [-8.45, 3.57, 20.24], [-12.4, 8.23, 20.47], [-14.05, 2.13, 20.59], [-8.05, 9.02, 20.81], [-11.82, 5.01, 20.84], [-10.29, 2.2, 21.1], [-8.67, 5.81, 21.05], [-12.17, 0.76, 21.37], [-13.17, 5.75, 21.36], [-8.4, 0.68, 21.72], [-14.58, 8.11, 21.84], [-10.71, 4.51, 21.95], [-11.64, 7.78, 22.67], [-8.35, 3.25, 23.45], [-14.17, 2.02, 23.04], [-9.06, 6.62, 23.27], [-10.6, 1.85, 23.52], [-13.48, 6.43, 23.67], [-12.29, 0.4, 23.77], [-10.43, 7.35, 23.73], [-14.26, 3.42, 23.84], [-8.64, 0.68, 24.33], [-10.46, 4.06, 24.43], [-14.27, 9.62, 25.2], [-12.83, 4.14, 23.87], [-10.21, 8.79, 24.42], [-11.26, 6.25, 24.56], [-6.73, 1.99, 25.1], [-12.13, 1.81, 37.63], [-0.45, 1.81, 37.23], [-10.27, 3.42, 37.84], [-13.7, 3.42, 36.76], [-10.09, 1.81, 35.68], [-13.25, 1.81, 34.85], [-0.8, 1.81, 34.86], [-11.42, 3.42, 34.24], [-0.36, 3.42, 33.0], [-11.06, 1.81, 32.34], [-13.57, 1.8, 32.36], [-1.76, 1.81, 31.71], [-13.18, 3.4, 30.47], [-1.4, 3.41, 29.8], [-11.37, 1.79, 29.83], [-14.57, 1.8, 29.13], [-11.03, 3.44, 27.97], [-14.32, 3.38, 27.22], [-1.81, 3.5, 27.33], [-12.38, 1.82, 26.6], [-4.63, 3.42, 37.63], [-7.95, 3.42, 37.23], [-2.77, 5.04, 37.84], [-6.2, 5.03, 36.76], [-2.59, 3.42, 35.68], [-5.75, 3.42, 34.85], [-8.3, 3.42, 34.86], [-3.92, 5.04, 34.24], [-7.86, 5.04, 33.0], [-3.56, 3.43, 32.34], [-6.07, 3.42, 32.36], [-9.25, 3.42, 31.68], [-5.7, 5.06, 30.45], [-8.88, 5.03, 29.76], [-3.9, 3.44, 29.87], [-7.04, 3.44, 29.11], [-3.54, 5.1, 28.01], [-6.71, 4.98, 27.15], [-9.23, 5.04, 27.23], [-4.74, 3.46, 26.61], [-12.13, 8.26, 37.63], [-0.45, 8.26, 37.23], [-10.27, 0.2, 37.84], [-13.7, 0.19, 36.76], [-10.09, 8.26, 35.68], [-13.25, 8.26, 34.85], [-0.8, 8.26, 34.86], [-11.42, 0.2, 34.24], [-0.36, 0.2, 33.0], [-11.06, 8.27, 32.34], [-13.57, 8.26, 32.36], [-1.76, 8.26, 31.7], [-13.18, 0.19, 30.47], [-1.39, 0.21, 29.8], [-11.38, 8.26, 29.83], [-14.59, 8.29, 29.2], [-11.04, 0.17, 27.92], [-14.18, 0.12, 27.14], [-1.69, 0.22, 27.29], [-12.44, 8.12, 26.59], [-4.63, 0.2, 37.63], [-7.95, 0.19, 37.23], [-2.77, 1.81, 37.84], [-6.2, 1.81, 36.76], [-2.59, 0.19, 35.68], [-5.75, 0.19, 34.85], [-8.3, 0.2, 34.86], [-3.92, 1.81, 34.24], [-7.86, 1.81, 33.0], [-3.56, 0.2, 32.34], [-6.07, 0.19, 32.36], [-9.25, 0.2, 31.68], [-5.7, 1.81, 30.45], [-8.88, 1.82, 29.73], [-3.9, 0.18, 29.86], [-7.08, 0.2, 29.1], [-3.49, 1.82, 28.02], [-6.67, 1.86, 27.24], [-9.24, 1.8, 27.18], [-4.88, 0.23, 26.76], [-12.13, 5.04, 37.63], [-0.45, 5.03, 37.23], [-10.27, 6.65, 37.84], [-13.7, 6.65, 36.76], [-10.09, 5.04, 35.68], [-13.25, 5.03, 34.85], [-0.8, 5.04, 34.86], [-11.42, 6.65, 34.24], [-0.36, 6.65, 33.0], [-11.06, 5.04, 32.34], [-13.57, 5.03, 32.36], [-1.76, 5.04, 31.7], [-13.19, 6.64, 30.46], [-1.4, 6.65, 29.78], [-11.38, 5.02, 29.85], [-14.6, 4.99, 29.21], [-11.01, 6.62, 27.98], [-14.19, 6.64, 27.45], [-1.68, 6.63, 27.21], [-12.57, 5.0, 26.77], [-4.63, 6.65, 37.63], [-7.95, 6.65, 37.23], [-2.77, 8.27, 37.84], [-6.2, 8.26, 36.76], [-2.59, 6.65, 35.68], [-5.75, 6.65, 34.85], [-8.3, 6.65, 34.86], [-3.92, 8.26, 34.24], [-7.86, 8.26, 33.0], [-3.56, 6.65, 32.34], [-6.07, 6.64, 32.36], [-9.26, 6.65, 31.69], [-5.72, 8.27, 30.46], [-8.89, 8.26, 29.78], [-3.9, 6.7, 29.87], [-7.1, 6.66, 29.06], [-3.48, 8.26, 27.95], [-6.79, 8.37, 26.99], [-9.26, 8.26, 27.3], [-5.05, 6.71, 26.81]], "largest_force_eV_per_A": 0.075}, "notes_on_the_results": {"warnings": ["TaP has few states at its Fermi level, which its faces, strain or doping can therefore move, and it's calculated without spin–orbit coupling.", "The joined cell has rearranged, moving an atom of O in La₂SiO₅ by 1.7 Å, and another search could end elsewhere."]}, "run_times": ["structure search with the learned potential PET-MAD and D3 (312 atoms): 941 s on 16 vCPUs (AMD EPYC).", "r²SCAN+rVV10 potentials and edges of a bulk crystal in our DFT code (32 atoms): 19 s on 16 vCPUs (Intel Xeon).", "HSE06 band edges of a bulk crystal in our DFT code (32 atoms): 12 s on 60 vCPUs (AMD EPYC).", "r²SCAN+rVV10 relaxation of a slab in our DFT code, 3 runs (120 to 312 atoms): 287 to 1,441 s each on 16 vCPUs (Intel Xeon).", "r²SCAN+rVV10 single point of a slab in our DFT code (312 atoms): 330 s on 60 vCPUs (Intel Xeon).", "r²SCAN+rVV10 single point of a slab in our DFT code, 2 runs (120 to 192 atoms): 117 to 466 s each on 16 vCPUs (Intel Xeon)."]}